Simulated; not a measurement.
{"formula": "Sc8CuIn3", "space_group": "P6_3mc", "property": "orbital make-up of the electronic states", "method": {"name": "r²SCAN, with Löwdin's projections of the states", "program": "our DFT code", "known_error": "In our tests on 61 crystals, our DFT code and VASP agreed within 0.05 eV on a centre and 1 point on a share nine times in ten, but another choice of orbitals often changes a share by 10 to 60% of itself, and typically moves a centre by 0.1 eV, or by 0.3 for an early metal's d and 0.7 for a metal's p."}, "notes": ["Our DFT code projects the states on free atoms' orbitals, made orthogonal by Löwdin's method, and our own script averages over energy, so counts and shares are approximate.", "A shell's centre is the mean energy of the middle 80% of its filled states, over all its element's atoms, and its marks are the means around their 10% and 90% points. Its count includes its share of the bonds, so a formally empty shell has one too.", "Energies are from the Fermi level, and states are counted down to −12 eV, or −17 for Sc 3d, In 5s and In 5p. A shell may have gaps between its marks, so its centre is a mean and needn't be a level. Weight in a distant band can pull a mark far out, and the centre too.", "Densities of states are of both spins, and are converged to about 5%, except beside narrow peaks and in dips. Those at the Fermi level are averaged over about 0.1 eV, so beside a steep edge they take in its tail.", "The rest of the states lies in shells that aren't named, such as most elements' outer s, or in no orbital, as between the atoms. Most metals' empty p shells aren't projected on, so their neighbours' counts and shares take in part of that weight.", "The d shell of Sc is wide enough to take in part of the neighbours' states, so its weight in the filled states and at the Fermi level can be too high.", "These states are calculated without spin–orbit coupling, which would split In 5p.", "The remaining notes are on the crystal's structure and ground state.", "r²SCAN can give a metal moments that are too large, or that the real one lacks, and can choose the wrong order."], "caution": "The crystal's structure or ground state is in some doubt; see the notes after the results.", "values": {"filled_shells": {"Sc 3d": {"electrons_per_atom": 1.8, "centre_eV": -1.39, "lower_mark_eV": -3.9, "upper_mark_eV": -0.3}, "Cu 3d": {"electrons_per_atom": 9.6, "centre_eV": -3.49, "lower_mark_eV": -3.6, "upper_mark_eV": -3.2}, "In 5s": {"electrons_per_atom": 1.3, "centre_eV": -6.01, "lower_mark_eV": -7.1, "upper_mark_eV": -3.6}, "In 5p": {"electrons_per_atom": 2.9, "centre_eV": -2.01, "lower_mark_eV": -3.9, "upper_mark_eV": -0.8}}, "states_at_the_fermi_level_per_eV_per_atom": 0.74, "mean_states_per_eV_per_atom_in_ranges_from_the_fermi_level": {"−1.5 to 0 eV": 0.8, "−0.3 to 0 eV": 0.55, "0 to 0.3 eV": 0.9, "0 to 1.5 eV": 1.21}, "shares_at_the_fermi_level_percent": {"Sc 3d": 85, "In 5p": 5, "Cu 3d": 2, "the rest": 7}, "states_at_the_fermi_level_per_eV_per_atom_of_its_element": {"Sc 3d": 0.94, "Cu 3d": 0.14, "In 5s": 0.009, "In 5p": 0.16}}, "structure": {"cell": {"a": 9.857, "c": 6.341}, "sites": [["Sc", "2a", 0, 0, 0], ["Sc", "2b", "1/3", "2/3", 0.1271], ["Sc", "6c", 0.1767, 0.8233, 0.7639], ["Sc", "6c", 0.4792, 0.5208, 0.4863], ["Cu", "2b", "1/3", "2/3", 0.7171], ["In", "6c", 0.1648, 0.8352, 0.2472]], "relaxed_in": "r²SCAN", "starting_structure": "a guess, made by putting other elements into another crystal's structure, and relaxing or resizing it with learned potentials"}, "ground_state": {"method": "r²SCAN", "program": "our DFT code", "energy_above_hull_meV_per_atom": 9, "magnetic_order": "ferromagnetic", "kind_of_order_is_decided_in_this_method": false}, "notes_on_the_results": {"notes": ["Within 1.5 eV of the Fermi level the density of states, per eV and atom and averaged over about 0.1 eV, is highest (1.43) at +0.45 eV. Within 1.5 eV of the Fermi level it is lowest (0.49) at −0.25 eV.", "The remaining notes are on the crystal's structure and ground state.", "The magnetic order is undecided, since the lowest states are too close to rank with confidence."]}, "run_times": {"this_property": ["Our DFT code, r²SCAN single point with density of states (24 atoms, 96 k-points, 704-point k-mesh for the density of states, spin-polarised): 2.9 min on 16 vCPUs (AMD EPYC)."]}}